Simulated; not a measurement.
{"series": "Reactions with BH3 in the gas: addition, by its B–H, at a precursor's O", "what_changes": "the precursor, which may be a fragment of one or the product of its earlier exchanges, and may never have been made", "about": "These values are gathered from the members' own records, and the series may have further members that aren't given here. A pair of members is compared in the methods that have both. The methods disagree on it if two put it in opposite orders, each by more than any stated margin, and it's otherwise too close to tell if one is within that margin. Signs are counted likewise. A percentage is null where the mean size is within the margin. Agreement between methods doesn't show that they're right.", "quantities": [{"quantity": "the reaction's enthalpy at 298 K, in kJ/mol", "methods_and_checks": ["Single points in def2-TZVPD in PySCF, on ωB97X-D3(BJ) structures (or in a few cases ωB97X-V's) that the learned potential OrbMol-v2 proposed, with harmonic thermal terms. Each is one reaction of free molecules in the gas, which was listed by rule, and the pair may react faster in another way. Against measurements on small molecules, ωB97M-V missed three of our five marks. Its reaction enthalpies are off by 7 kJ/mol on average (8%) in 27 cases with no transition metal, which passed, and by 20 (24%) in 14 with one, which missed. Its 16 rates of abstraction are off threefold on average, which passed. Its 12 other rates are off twentyfold, and their changes between like cases by 106%, which missed. The worst are its only two of transition metals: Ti(NMe2)4 with NH3 is ten million times too slow, for no known reason, and Fe(CO)4 with H2, which changes spin, 20,000 times too fast. Its 20 activation energies are off by 7 kJ/mol (42%), which missed. In that order CCSD(T), which lacks that Ti case, is off by 6%, 16%, elevenfold, eightfold and 21%. Four more cases have no calculated rate. Nearly all the rates are of silanes and germanes, and none is of Mo, W, Ru, Rh or Ir, nor of an exchange between centres, a silylation, an addition to an oxo or a transfer of O."], "members": [{"member": "MoO2(acac)2 + BH3 → MoH(O)(BH2O)(acac)2 (acac is acetylacetonate, C5H7O2)", "note": "Its own record has doubts.", "ωB97M-V": -68.3, "PW6B95-D3(BJ)": -63.5, "PBE0-D3(BJ)": -61.7, "r²SCAN-D4": -60.0}, {"member": "MoO2Br2 + BH3 → MoH(O)(BH2O)Br2", "note": "Its own record has doubts.", "ωB97M-V": -95.0, "PW6B95-D3(BJ)": -95.3, "PBE0-D3(BJ)": -96.9, "r²SCAN-D4": -87.1}, {"member": "MoO2Cl2 + BH3 → MoH(O)(BH2O)Cl2", "note": "Its own record has doubts.", "ωB97M-V": -85.2, "PW6B95-D3(BJ)": -85.8, "PBE0-D3(BJ)": -87.1, "r²SCAN-D4": -79.7}, {"member": "MoO2I2 + BH3 → MoH(O)(BH2O)I2", "note": "Its own record has doubts.", "ωB97M-V": -113.3, "PW6B95-D3(BJ)": -112.0, "PBE0-D3(BJ)": -114.0, "r²SCAN-D4": -100.8}, {"member": "MoOCl3 + BH3 → MoH(BH2O)Cl3", "note": "Its own record has doubts.", "ωB97M-V": -80.4, "PW6B95-D3(BJ)": -84.1, "PBE0-D3(BJ)": -87.7, "r²SCAN-D4": -82.7}, {"member": "MoOCl4 + BH3 → MoH(BH2O)Cl4", "note": "Its own record has doubts.", "ωB97M-V": -36.2, "PW6B95-D3(BJ)": -41.6, "PBE0-D3(BJ)": -42.1, "r²SCAN-D4": -30.3}, {"member": "MoOF4 + BH3 → MoH(BH2O)F4", "note": "Its own record has doubts.", "ωB97M-V": 9.5, "PW6B95-D3(BJ)": 2.6, "PBE0-D3(BJ)": 3.1, "r²SCAN-D4": 1.3}, {"member": "OsO4 + BH3 → OsH(O)3(BH2O)", "ωB97M-V": -76.1, "PW6B95-D3(BJ)": -75.9, "PBE0-D3(BJ)": -76.7, "r²SCAN-D4": -70.8}, {"member": "RuO4 + BH3 → RuH(O)3(BH2O)", "note": "Its own record has doubts.", "ωB97M-V": -86.0, "PW6B95-D3(BJ)": -84.0, "PBE0-D3(BJ)": -83.0, "r²SCAN-D4": -73.4}, {"member": "RuOF4 + BH3 → RuH(BH2O)F4 (RuH(BH2O)F4 as a triplet)", "note": "Its own record has doubts.", "ωB97M-V": -165.3, "PW6B95-D3(BJ)": -163.9, "PBE0-D3(BJ)": -168.6, "r²SCAN-D4": -159.0}, {"member": "VOCl3 + BH3 → VH(BH2O)Cl3", "note": "Its own record has doubts.", "ωB97M-V": -33.1, "PW6B95-D3(BJ)": -35.8, "PBE0-D3(BJ)": -35.3, "r²SCAN-D4": -23.3}, {"member": "WO2Cl2 + BH3 → WH(O)(BH2O)Cl2", "note": "Its own record has doubts.", "ωB97M-V": -99.4, "PW6B95-D3(BJ)": -100.4, "PBE0-D3(BJ)": -102.1, "r²SCAN-D4": -97.0}, {"member": "WOCl4 + BH3 → WH(BH2O)Cl4", "note": "Its own record has doubts.", "ωB97M-V": -28.4, "PW6B95-D3(BJ)": -35.7, "PBE0-D3(BJ)": -35.5, "r²SCAN-D4": -31.0}, {"member": "WOF4 + BH3 → WH(BH2O)F4", "note": "Its own record has doubts.", "ωB97M-V": -24.8, "PW6B95-D3(BJ)": -28.0, "PBE0-D3(BJ)": -27.2, "r²SCAN-D4": -28.0}], "agreement": {"margin": 4.0, "all methods": {"on_each_member's_sign": {"agree": 13, "disagree": 0, "too_close_to_tell": 1}, "on_each_pair's_order": {"agree": 80, "disagree": 3, "too_close_to_tell": 8}}, "PW6B95-D3(BJ) against ωB97M-V": {"on_each_member's_sign": {"agree": 13, "disagree": 0, "too_close_to_tell": 1}, "on_each_pair's_order": {"agree": 85, "disagree": 0, "too_close_to_tell": 6}, "mean_difference": -1.53, "mean_absolute_difference_as_percent_of_the_mean_size": 4.1, "mean_absolute_difference_in_changes_between_members_as_percent_of_their_mean_size": 8.1}, "PBE0-D3(BJ) against ωB97M-V": {"on_each_member's_sign": {"agree": 13, "disagree": 0, "too_close_to_tell": 1}, "on_each_pair's_order": {"agree": 85, "disagree": 1, "too_close_to_tell": 5}, "mean_difference": -2.34, "mean_absolute_difference_as_percent_of_the_mean_size": 5.2, "mean_absolute_difference_in_changes_between_members_as_percent_of_their_mean_size": 8.4}, "r²SCAN-D4 against ωB97M-V": {"on_each_member's_sign": {"agree": 13, "disagree": 0, "too_close_to_tell": 1}, "on_each_pair's_order": {"agree": 80, "disagree": 3, "too_close_to_tell": 8}, "mean_difference": 4.3, "mean_absolute_difference_as_percent_of_the_mean_size": 9.3, "mean_absolute_difference_in_changes_between_members_as_percent_of_their_mean_size": 14.3}}}, {"quantity": "the enthalpy of the fastest path's highest saddle over the free reactants at 298 K, in kJ/mol", "methods_and_checks": ["Single points in def2-TZVPD in PySCF, on ωB97X-D3(BJ) structures (or in a few cases ωB97X-V's) that the learned potential OrbMol-v2 proposed, with harmonic thermal terms. Each is one reaction of free molecules in the gas, which was listed by rule, and the pair may react faster in another way. Against measurements on small molecules, ωB97M-V missed three of our five marks. Its reaction enthalpies are off by 7 kJ/mol on average (8%) in 27 cases with no transition metal, which passed, and by 20 (24%) in 14 with one, which missed. Its 16 rates of abstraction are off threefold on average, which passed. Its 12 other rates are off twentyfold, and their changes between like cases by 106%, which missed. The worst are its only two of transition metals: Ti(NMe2)4 with NH3 is ten million times too slow, for no known reason, and Fe(CO)4 with H2, which changes spin, 20,000 times too fast. Its 20 activation energies are off by 7 kJ/mol (42%), which missed. In that order CCSD(T), which lacks that Ti case, is off by 6%, 16%, elevenfold, eightfold and 21%. Four more cases have no calculated rate. Nearly all the rates are of silanes and germanes, and none is of Mo, W, Ru, Rh or Ir, nor of an exchange between centres, a silylation, an addition to an oxo or a transfer of O."], "members": [{"member": "MoO2(acac)2 + BH3 → MoH(O)(BH2O)(acac)2 (acac is acetylacetonate, C5H7O2)", "note": "Its own record has doubts.", "ωB97M-V": -34.2, "PW6B95-D3(BJ)": -42.6, "PBE0-D3(BJ)": -45.2, "r²SCAN-D4": -45.1}, {"member": "MoO2Br2 + BH3 → MoH(O)(BH2O)Br2", "note": "Its own record has doubts.", "ωB97M-V": -60.4, "PW6B95-D3(BJ)": -62.5, "PBE0-D3(BJ)": -65.9, "r²SCAN-D4": -59.0}, {"member": "MoO2Cl2 + BH3 → MoH(O)(BH2O)Cl2", "note": "Its own record has doubts.", "ωB97M-V": -57.4, "PW6B95-D3(BJ)": -59.1, "PBE0-D3(BJ)": -62.4, "r²SCAN-D4": -57.1}, {"member": "MoO2I2 + BH3 → MoH(O)(BH2O)I2", "note": "Its own record has doubts.", "ωB97M-V": -68.7, "PW6B95-D3(BJ)": -68.8, "PBE0-D3(BJ)": -71.8, "r²SCAN-D4": -60.4}, {"member": "MoOCl3 + BH3 → MoH(BH2O)Cl3", "note": "Its own record has doubts.", "ωB97M-V": -20.8, "PW6B95-D3(BJ)": -24.8, "PBE0-D3(BJ)": -28.7, "r²SCAN-D4": -24.2}, {"member": "MoOCl4 + BH3 → MoH(BH2O)Cl4", "note": "Its own record has doubts.", "ωB97M-V": 11.7, "PW6B95-D3(BJ)": 0.7, "PBE0-D3(BJ)": -1.0, "r²SCAN-D4": -5.1}, {"member": "MoOF4 + BH3 → MoH(BH2O)F4", "note": "Its own record has doubts.", "ωB97M-V": 25.8, "PW6B95-D3(BJ)": 20.5, "PBE0-D3(BJ)": 18.7, "r²SCAN-D4": 16.9}, {"member": "VOCl3 + BH3 → VH(BH2O)Cl3", "note": "Its own record has doubts.", "ωB97M-V": -5.6, "PW6B95-D3(BJ)": -11.3, "PBE0-D3(BJ)": -12.4, "r²SCAN-D4": -8.6}, {"member": "WO2Cl2 + BH3 → WH(O)(BH2O)Cl2", "note": "Its own record has doubts.", "ωB97M-V": -77.8, "PW6B95-D3(BJ)": -77.8, "PBE0-D3(BJ)": -81.2, "r²SCAN-D4": -75.6}, {"member": "WOCl4 + BH3 → WH(BH2O)Cl4", "note": "Its own record has doubts.", "ωB97M-V": 6.4, "PW6B95-D3(BJ)": -3.0, "PBE0-D3(BJ)": -5.0, "r²SCAN-D4": -7.9}, {"member": "WOF4 + BH3 → WH(BH2O)F4", "note": "Its own record has doubts.", "ωB97M-V": 1.1, "PW6B95-D3(BJ)": -5.2, "PBE0-D3(BJ)": -6.5, "r²SCAN-D4": -10.6}], "agreement": {"margin": 4.0, "all methods": {"on_each_member's_sign": {"agree": 8, "disagree": 2, "too_close_to_tell": 1}, "on_each_pair's_order": {"agree": 47, "disagree": 0, "too_close_to_tell": 8}}, "PW6B95-D3(BJ) against ωB97M-V": {"on_each_member's_sign": {"agree": 8, "disagree": 0, "too_close_to_tell": 3}, "on_each_pair's_order": {"agree": 52, "disagree": 0, "too_close_to_tell": 3}, "mean_difference": -4.91, "mean_absolute_difference_as_percent_of_the_mean_size": 14.6, "mean_absolute_difference_in_changes_between_members_as_percent_of_their_mean_size": 10.3}, "PBE0-D3(BJ) against ωB97M-V": {"on_each_member's_sign": {"agree": 8, "disagree": 1, "too_close_to_tell": 2}, "on_each_pair's_order": {"agree": 52, "disagree": 0, "too_close_to_tell": 3}, "mean_difference": -7.41, "mean_absolute_difference_as_percent_of_the_mean_size": 22.0, "mean_absolute_difference_in_changes_between_members_as_percent_of_their_mean_size": 8.7}, "r²SCAN-D4 against ωB97M-V": {"on_each_member's_sign": {"agree": 8, "disagree": 2, "too_close_to_tell": 1}, "on_each_pair's_order": {"agree": 47, "disagree": 0, "too_close_to_tell": 8}, "mean_difference": -5.16, "mean_absolute_difference_as_percent_of_the_mean_size": 22.0, "mean_absolute_difference_in_changes_between_members_as_percent_of_their_mean_size": 21.9}}}]}